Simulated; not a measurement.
{"series": "Tensile strength of grain boundaries of Cu (fcc) with Sb", "what_changes": "the boundary, and with it the coverage", "about": "These values are gathered from the members' own records, and the series may have further members that aren't given here. A pair of members is compared in the methods that have both. The methods disagree on it if two put it in opposite orders, each by more than any stated margin, and it's otherwise too close to tell if one is within that margin. Signs are counted likewise. A percentage is null where the mean size is within the margin. Agreement between methods doesn't show that they're right.", "quantities": [{"quantity": "the ideal tensile strength, in GPa", "methods_and_checks": ["Plane-wave PAW DFT in VASP 6.6.1 (our patched build, which its runs name), at 0 K, without vibrations or spin–orbit coupling. A periodic bicrystal is stretched along its boundaries' normal, with its width held at the bulk's and no shear strain, and its atoms are relaxed at each step. The strength is the highest normal stress on that path. r²SCAN, PBEsol and RPBE each have a path of their own, on their own lattice and with their own random shaking. The cell is too small for a crack or a dislocation to start locally, so this is an ideal strength, far above a real one. In our tests, other shaking and a finer k-mesh changed 15 strengths of six boundaries by a median 2%, but one by over 10% (Cu with Bi), and moved Cu's stresses before the peak by up to 9% of its strength, and Al's by about 5%. Merely rerunning an Ir boundary that rearranges changed its strength by up to 12%. Doubling the cell's narrow side lowered the strength of Mo's Σ5 (310) by 11%, and made the Σ3 (111) of Mo and W give way sooner too, but didn't change that of NiAl's Σ5 (310). A second code, our DFT code, with the unstretched cell's height and shear relaxed, gave seven r²SCAN strengths from 5% lower to 0.5% higher. This sort passed its lab check, of the sign of a guest's effect in metals, but with no margin. By the median of two or three boundaries, r²SCAN had the right sign for 36 of 37 pairs of guest and metal that mechanical tests find embrittled, and for 4 of 6 that they find strengthened. Three of those six changes are within 2% of zero, and it wrongly has Th weaken Ir by about 30%. Two more pairs had too few values. Most of the measurements are loose, and the strengths' sizes are unchecked."], "members": [{"member": "Σ5 (210)[001] symmetric tilt boundary, at 7.0 atoms per nm²", "r²SCAN": 13.7, "PBEsol": 15.1, "RPBE": 11.1}, {"member": "Σ5 (310)[001] symmetric tilt boundary, at 4.9 atoms per nm²", "note": "In PBEsol, the boundary with Sb gave way in part before its highest stress, so that is a rearranged structure's, and may depend much on the steps and the shaking.", "r²SCAN": 12.9, "PBEsol": 14.6, "RPBE": 11.4}, {"member": "Σ9 (221)[1-10] symmetric tilt boundary, at 2.6 atoms per nm²", "r²SCAN": 12.9, "PBEsol": 14.7, "RPBE": 10.1}], "agreement": {"margin": 0.8, "all methods": {"on_each_member's_sign": {"agree": 3, "disagree": 0}, "on_each_pair's_order": {"agree": 0, "disagree": 0, "too_close_to_tell": 3}}, "PBEsol against r²SCAN": {"on_each_member's_sign": {"agree": 3, "disagree": 0}, "on_each_pair's_order": {"agree": 0, "disagree": 0, "too_close_to_tell": 3}, "mean_difference": 1.63, "mean_absolute_difference_as_percent_of_the_mean_size": 12.4, "mean_absolute_difference_in_changes_between_members_as_percent_of_their_mean_size": null}, "RPBE against r²SCAN": {"on_each_member's_sign": {"agree": 3, "disagree": 0}, "on_each_pair's_order": {"agree": 0, "disagree": 0, "too_close_to_tell": 3}, "mean_difference": -2.3, "mean_absolute_difference_as_percent_of_the_mean_size": 17.5, "mean_absolute_difference_in_changes_between_members_as_percent_of_their_mean_size": null}}}, {"quantity": "its change from that of the clean boundary, in per cent", "methods_and_checks": ["Plane-wave PAW DFT in VASP 6.6.1 (our patched build, which its runs name), at 0 K, without vibrations or spin–orbit coupling. A periodic bicrystal is stretched along its boundaries' normal, with its width held at the bulk's and no shear strain, and its atoms are relaxed at each step. The strength is the highest normal stress on that path. r²SCAN, PBEsol and RPBE each have a path of their own, on their own lattice and with their own random shaking. The cell is too small for a crack or a dislocation to start locally, so this is an ideal strength, far above a real one. In our tests, other shaking and a finer k-mesh changed 15 strengths of six boundaries by a median 2%, but one by over 10% (Cu with Bi), and moved Cu's stresses before the peak by up to 9% of its strength, and Al's by about 5%. Merely rerunning an Ir boundary that rearranges changed its strength by up to 12%. Doubling the cell's narrow side lowered the strength of Mo's Σ5 (310) by 11%, and made the Σ3 (111) of Mo and W give way sooner too, but didn't change that of NiAl's Σ5 (310). A second code, our DFT code, with the unstretched cell's height and shear relaxed, gave seven r²SCAN strengths from 5% lower to 0.5% higher. This sort passed its lab check, of the sign of a guest's effect in metals, but with no margin. By the median of two or three boundaries, r²SCAN had the right sign for 36 of 37 pairs of guest and metal that mechanical tests find embrittled, and for 4 of 6 that they find strengthened. Three of those six changes are within 2% of zero, and it wrongly has Th weaken Ir by about 30%. Two more pairs had too few values. Most of the measurements are loose, and the strengths' sizes are unchecked."], "members": [{"member": "Σ5 (210)[001] symmetric tilt boundary, at 7.0 atoms per nm²", "r²SCAN": -28.6, "PBEsol": -29.3, "RPBE": -24.8}, {"member": "Σ5 (310)[001] symmetric tilt boundary, at 4.9 atoms per nm²", "note": "In PBEsol, the boundary with Sb gave way in part before its highest stress, so that is a rearranged structure's, and may depend much on the steps and the shaking.", "r²SCAN": -26.2, "PBEsol": -21.1, "RPBE": -10.9}, {"member": "Σ9 (221)[1-10] symmetric tilt boundary, at 2.6 atoms per nm²", "r²SCAN": -15.8, "PBEsol": -11.7, "RPBE": -14.8}], "agreement": {"margin": 10.0, "all methods": {"on_each_member's_sign": {"agree": 3, "disagree": 0}, "on_each_pair's_order": {"agree": 0, "disagree": 0, "too_close_to_tell": 3}}, "PBEsol against r²SCAN": {"on_each_member's_sign": {"agree": 3, "disagree": 0}, "on_each_pair's_order": {"agree": 1, "disagree": 0, "too_close_to_tell": 2}, "mean_difference": 2.83, "mean_absolute_difference_as_percent_of_the_mean_size": 14.0, "mean_absolute_difference_in_changes_between_members_as_percent_of_their_mean_size": null}, "RPBE against r²SCAN": {"on_each_member's_sign": {"agree": 3, "disagree": 0}, "on_each_pair's_order": {"agree": 0, "disagree": 0, "too_close_to_tell": 3}, "mean_difference": 6.7, "mean_absolute_difference_as_percent_of_the_mean_size": 28.5, "mean_absolute_difference_in_changes_between_members_as_percent_of_their_mean_size": null}}}]}